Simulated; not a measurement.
{"reaction": "GaH(CH3)2 + BH3 → GaH2(CH3) + BH2CH3", "what": "Exchange of ligands in the gas: CH3 on Ga changes places with H on the B of BH3.", "about": "One reaction of two uncharged molecules in the gas. The first is a precursor for atomic layer or chemical vapour deposition, a fragment of one or the product of its earlier exchanges, and the other a co-reactant, etchant, by-product or radical that it may meet. Such reactions run where doses overlap, and are only analogues of those on a surface. The reaction was listed by rule, so the same pair may react faster in another way, and its molecules may never have been made. Each is taken as a monomer, though some, such as BH3 and many of Al's, dimerise. Formulas show which atoms are joined, and no multiple bonds.", "method": {"program": "PySCF 2.15.1, in Gaussian basis sets with density fitting. Elements beyond Kr have scalar-relativistic core potentials, and lighter ones no relativity.", "search": "The learned potential OrbMol-v2 searched each molecule's shapes, conformers and spins. It sought the path from random guesses with the bonds half made, and by drawing the free molecules together, and followed each saddle down on both sides. Isomers of one complex are taken to interconvert freely.", "structures": "The lowest few forms of each molecule and the lowest path's saddles were relaxed in ωB97X-D3(BJ), in def2-TZVP with def2-SVP on C and H. So were that path's intermediates, and the reactants' complex and the deepest one where the potential binds them by over 34 kJ/mol, in one whole spin. That functional also gave the harmonic vibrations (by finite differences), the dipoles, the Mayer bond orders and the Hirshfeld charges, whose free atoms are spherical, spin-restricted Hartree–Fock ones.", "energies": "Single points on those structures in def2-TZVPD, with no counterpoise correction. ωB97M-V is the main method, and each molecule has the spin that is lowest in it. Open shells are unrestricted, and so is a singlet saddle, pair's complex or molecule with a partly filled d shell, where ωB97X-D3(BJ) finds that lower. Those states were tested for stability only in that functional, from which the others start. The d⁰ molecules of Cr, Ru and Os were tested too, unless a doubt says otherwise, but are taken as open shells only where all four functionals prefer that by 8 kJ/mol or more, since exact exchange favours it. Other singlet molecules are restricted and untested. r²SCAN has no exact exchange, and usually puts barriers too low. Spin–orbit coupling is left out, but for the levels of free O, OH and halogen atoms, which are from separate first-order PBE0 runs in our DFT code.", "CCSD(T)": "On restricted Hartree–Fock orbitals with a frozen core, in def2-TZVPP, plus MP2's change on going to def2-QZVPP. It isn't extrapolated to a complete basis. Transition metals' outer s and p shells, and the d shells of Ga to Br and In to I, are correlated in these valence bases with no counterpoise correction, which overbinds their saddles and complexes (by up to 26 kJ/mol, or 39%, in a few tests in MP2).", "thermal_terms": "Ideal gases at 1 bar, of rigid rotors with unscaled harmonic vibrations, each in one conformer. The entropy of modes under about 100 cm⁻¹ is damped by Grimme's formula. All the methods share these terms.", "rates": "Transition-state theory from the free reactants over each saddle, with Eckart's tunnelling. That is in series with their meeting, as hard spheres 5 Å across, and with the products' parting, by detailed balance with such a meeting (or for a single product, with its falling apart at kT/h). They're forward rates, in the limit of high pressure, with any complex in a steady state. An error of 10 kJ/mol changes one eightfold at 300 °C. The shared entropies' error can be tenfold too, and isn't in the spread."}, "known_errors": ["Against measurements on small molecules, ωB97M-V missed three of our five marks. Its reaction enthalpies are off by 7 kJ/mol on average (8%) in 27 cases with no transition metal, which passed, and by 20 (24%) in 14 with one, which missed. Its 16 rates of abstraction are off threefold on average, which passed. Its 12 other rates are off twentyfold, and their changes between like cases by 106%, which missed. The worst are its only two of transition metals: Ti(NMe2)4 with NH3 is ten million times too slow, for no known reason, and Fe(CO)4 with H2, which changes spin, 20,000 times too fast. Its 20 activation energies are off by 7 kJ/mol (42%), which missed. In that order CCSD(T), which lacks that Ti case, is off by 6%, 16%, elevenfold, eightfold and 21%. Four more cases have no calculated rate. Nearly all the rates are of silanes and germanes, and none is of Mo, W, Ru, Rh or Ir, nor of an exchange between centres, a silylation, an addition to an oxo or a transfer of O.", "In 47 random cases with a rate, most of them small, a separate search from other random starts gave one over ten times higher in 1 (2%), by 300,000 times, and over ten times lower in 2.", "DFT refines only the potential's lowest saddle for a stage, unless that fails. "], "molecules": {"GaH(CH3)2": {"spin": "singlet", "reacting_bonds": ["Ga–C 1.97 Å, order 1.03"], "charges_e": ["Ga +0.47"], "dipole_D": 0.68, "symmetry_number": 2}, "BH3": {"spin": "singlet", "reacting_bonds": ["B–H 1.20 Å, order 0.98"], "charges_e": ["B +0.18"], "dipole_D": 0.0, "symmetry_number": 6}, "GaH2(CH3)": {"spin": "singlet", "reacting_bonds": ["Ga–H 1.57 Å, order 0.95"], "charges_e": ["Ga +0.43"], "dipole_D": 0.77, "symmetry_number": 2}, "BH2CH3": {"spin": "singlet", "reacting_bonds": ["B–C 1.56 Å, order 1.16"], "charges_e": ["B +0.18"], "dipole_D": 0.71, "symmetry_number": 1}}, "reaction_enthalpy_at_298_K_kJ_mol": {"ωB97M-V": -24.2, "PW6B95-D3(BJ)": -24.8, "PBE0-D3(BJ)": -26.5, "r²SCAN-D4": -26.4, "CCSD(T)": -16.0, "range": "10.5 kJ/mol, 45% of their mean size", "signs": "agree"}, "of_which_zero_point_kJ_mol": 1.0, "reaction_entropy_at_298_K_J_mol_K": 17.0, "ωB97M-V_reaction_free_energy_at_1_bar_kJ_mol": {"100 °C": -30.8, "200 °C": -32.9, "300 °C": -35.0, "400 °C": -37.1}, "paths": [{"whole_spin": "singlet", "tries": 64, "path": "The lowest found. A lower one may exist.", "stages": [{"no_barrier": "On the potential the free reactants can fall together into an intermediate with both the old and the new bonds with no barrier. ωB97X-D3(BJ) single points at 24 places on that approach, from +2 to -128 kJ/mol over those molecules in their lowest spins, show none over 4 kJ/mol, though one between two of them wouldn't show, and that functional and basis tend to bind more than ωB97M-V does."}, {"no_barrier": "On the potential the free products can fall together into an intermediate with both the old and the new bonds with no barrier. ωB97X-D3(BJ) single points at 18 places on that approach, from +2 to -107 kJ/mol over those molecules in their lowest spins, show none over 4 kJ/mol, though one between two of them wouldn't show, and that functional and basis tend to bind more than ωB97M-V does."}], "lowest_complexes_found": [{"what": "the reactants' complex", "enthalpy_over_the_free_reactants_at_298_K_kJ_mol": {"ωB97M-V": -144.5, "PW6B95-D3(BJ)": -155.1, "PBE0-D3(BJ)": -163.1, "r²SCAN-D4": -163.4, "range": "18.9 kJ/mol, 12% of their mean size", "signs": "agree"}, "entropy_at_298_K_J_mol_K": -150.0, "parting": ["Ga–C 1.95 Å, order 1.09", "B–H 1.28 Å, order 0.54"], "forming": ["Ga–H 1.80 Å, order 0.40", "B–C 3.50 Å, order 0.00"], "other_bonds_between_the_two": ["Ga–B 2.21 Å, order 0.34", "H–B 1.28 Å, order 0.54"], "charge_on_the_first_reactants_atoms_e": 0.24}, {"what": "an intermediate with both the old and the new bonds", "enthalpy_over_the_free_reactants_at_298_K_kJ_mol": {"ωB97M-V": -106.6, "PW6B95-D3(BJ)": -116.0, "PBE0-D3(BJ)": -125.2, "r²SCAN-D4": -125.2, "range": "18.6 kJ/mol, 16% of their mean size", "signs": "agree"}, "entropy_at_298_K_J_mol_K": -156.6, "parting": ["Ga–C 2.26 Å, order 0.34", "B–H 1.32 Å, order 0.47"], "forming": ["Ga–H 1.73 Å, order 0.47", "B–C 1.69 Å, order 0.86"], "other_bonds_between_the_two": ["Ga–B 2.22 Å, order 0.31"], "charge_on_the_first_reactants_atoms_e": 0.24}]}], "rates": {"no_saddle": "The methods enter only by the reaction's free energy, so their agreement says nothing of the rate's error.", "°C": [100, 200, 300, 400], "log10_rate_constant_cm3_per_molecule_and_s": {"hard spheres": [-9.2, -9.1, -9.1, -9.1]}, "ωB97M-V_log10_chance_per_collision": [0.0, 0.0, 0.0, 0.0], "ωB97M-V_limited_at_300_°C_by": "the reactants' meeting, so this is only a ceiling, and the need to line up can make the real rate far lower"}, "run_times": ["search over shapes, conformers and spins, with the learned potential OrbMol-v2, 4 runs (4 to 10 atoms): 12 to 16 s each on 4 vCPUs (AMD EPYC, Intel Xeon).", "ωB97X-D3(BJ) relaxations and vibrations, and single points in four functionals, in PySCF, 4 runs (4 to 10 atoms): 14 to 181 s each on 4 vCPUs (AMD EPYC, Intel Xeon).", "search for a reaction's path, with the learned potential OrbMol-v2 (14 atoms): 228 s on 16 vCPUs (Intel Xeon).", "ωB97X-D3(BJ) single points along a path, in PySCF, 2 runs (14 atoms): 100 to 126 s each on 8 vCPUs (AMD EPYC).", "ωB97X-D3(BJ) relaxation of a complex, its vibrations, and single points in four functionals, in PySCF, 2 runs (14 atoms): 336 to 342 s each on 8 vCPUs (AMD EPYC, Intel Xeon).", "CCSD(T) in a triple-zeta basis, and MP2 in that and a quadruple-zeta one, in PySCF (10 atoms): 109 s on 8 vCPUs (Intel Xeon).", "CCSD(T) in a triple-zeta basis, and MP2 in that and a quadruple-zeta one, in PySCF, 3 runs (4 to 7 atoms): 5 to 87 s each on 4 vCPUs (AMD EPYC)."]}